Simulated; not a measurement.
{"formula": "Ba3CdRuO6", "space_group": "R-3c", "property": "magnetic ground state among collinear orders", "method": {"name": "r²SCAN", "program": "dft", "known_error": "On insulators without a U in our tests, it told rightly whether a magnet has a net moment or is an antiferromagnet in 124 of 135, missed measured ordered moments by 0.4 μB on average, and gave an order to 9 of 22 that really have none. Its competing phases and elements may have used any of our builds. Put on one zero, their energies agreed within 0.13 meV per atom in nine of ten, but about one magnetic run in fifty ended in another state."}, "notes": ["The moments are spins alone, and a site's is that within a sphere whose radius is about 0.4 of its atom's shortest bond. That holds only a third to three quarters of a 4d or 5d ion's spin."], "caution": "Some of these results are doubtful; see the notes after them.", "structure": {"cell": {"a": 10.176, "c": 11.871}, "sites": [["Ba", "18e", 0.3604, 0, 0.25], ["Cd", "6a", 0, 0, 0.25], ["Ru", "6b", 0, 0, 0], ["O", "36f", 0.0168, 0.1663, 0.3958]], "relaxed_in": "r²SCAN", "starting_structure": "a guess, made by putting other elements into another crystal's structure, and relaxing or resizing it with learned potentials"}, "values": {"magnetic_order": "ferromagnetic", "kind_of_order_is_decided_in_this_method": false, "net_moment_μB_per_formula_unit": 2.0, "magnetisation_T": 0.13, "site_moments_μB": {"Ru": 1.12, "O": [0.12, 0.04]}, "list_of_orders_from_another_structure_or_filling": [{"order": "spins opposed in none of the Ru–Ru pairs at 5.94 Å, all at 6.14 Å and half at 6.23 Å", "energy_meV_per_magnetic_atom": -0.2}, {"order": "parallel spins", "energy_meV_per_magnetic_atom": 0}, {"order": "spins opposed in none of the Ru–Ru pairs at 5.94 Å, none at 6.14 Å and all at 6.23 Å", "energy_meV_per_magnetic_atom": 0.6}, {"order": "spins opposed in all of the Ru–Ru pairs at 5.94 Å, all at 6.14 Å and none at 6.23 Å", "energy_meV_per_magnetic_atom": 2.7}]}, "ground_state": {"method": "r²SCAN", "program": "dft", "energy_above_hull_meV_per_atom": 0}, "notes_on_the_results": {"notes": ["By their coarse meshes of k-points, the list's energies can be several meV off.", "The runs in the list of orders had another structure, spin state or filling of the orbitals than the ground state, so their energies don't measure the coupling of its spins.", "The magnetic order is undecided, since the lowest states are too close to rank with confidence. One of them has opposed spins and no net moment, and the values are for another.", "No state is clearly lower than this one, of those found from 15 collinear starts. The list's distances and energies, per Ru, are from rougher runs with fewer k-points, on one structure close to the final one. With the two compared states relaxed and with the full k-points, the best other state lies 0.2 meV per Ru lower. That is so slight that parallel spins are shown by convention. In the rougher runs, an opposed order at +2.7 meV per Ru has a gap in r²SCAN that is 0.31 eV wider than parallel spins'. The list leaves out further states, from +3.1 up.", "Parallel spins gain 62 meV per Ru on leaving the crystal's symmetry, under which the electrons share a degenerate level's orbitals equally. That comes from filling some of those orbitals rather than others, together with the distortion, and mostly from the filling if the atoms hardly move.", "A distortion to a lower symmetry strains the crystal by up to 1.4% and shifts atoms by up to 0.07 Å, which is averaged out in the structure that is given. Before that averaging, Ru has 6 O (2 at 1.98, 2 at 2.05 and 2 at 2.07 Å).", "Without a U, the gap in r²SCAN of a compound with moments on an open d shell can be several times too narrow.", "The ground state leaves out spin–orbit coupling, which is strong on Ru, and can change or remove the moments, and with them the order and any gap."]}}